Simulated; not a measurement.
{"series": "Single impacts of Ar on hydroxylated monoclinic HfO₂(-111), with 2.3 terminal OH and 2.3 bridging OH per nm², after 4.6 exchanges per nm² of OH for F, along the normal, aimed at a point 0.1 Å from the highest Hf atom", "what_changes": "the impact's energy", "about": "These values are gathered from the members' own records, and the series may have further members that aren't given here. A pair of members is compared in the methods that have both. The methods disagree on it if two put it in opposite orders, each by more than any stated margin, and it's otherwise too close to tell if one is within that margin. Signs are counted likewise. A percentage is null where the mean size is within the margin. Agreement between methods doesn't show that they're right.", "quantities": [{"quantity": "the share of its energy that the projectile takes away, in %", "methods_and_checks": ["Each value is from one trajectory of a neutral atom into a slab at rest, by Born–Oppenheimer dynamics in VASP in the functional that is named. It hasn't been checked against measurements. The periodic cells are small, which can change what leaves and the damage. Such cells were tested against much larger ones with Ar, on a learned potential. Where either cell lost an atom off its top, both lost as many in about 70%. The counts of broken bonds differed by 28% of their mean. Bonds are judged by distance."], "members": [{"member": "25 eV", "note": "In r²SCAN: The Ar is reflected, and keeps 11.03 eV (44.1% of its energy). Nothing else leaves within 391 fs. Once relaxed, atoms of the slab that have moved by over 1 Å: 1 F (it began 0.8 Å above the host's top). The furthest move is 1.06 Å. Bonds between its remaining atoms that are broken: 1 Hf–F. New ones: none. That is only a rearrangement, within 0.2 eV of the untouched slab's energy. Its own record lists a doubt.", "r²SCAN": 44.1}, {"member": "50 eV", "note": "In r²SCAN: The Ar is reflected, and keeps 21.66 eV (43.3% of its energy). Nothing else leaves within 429 fs. Once relaxed, atoms of the slab that have moved by over 1 Å: 2 F (the deepest began 0.8 Å above the host's top). The furthest move is 1.04 Å. Bonds between its remaining atoms that are broken: 2 Hf–F. New ones: none. That is only a rearrangement, within 0.2 eV of the untouched slab's energy. Its own record lists a doubt.", "r²SCAN": 43.3}]}, {"quantity": "the projectile's greatest depth beneath the host's highest atom, in Å", "methods_and_checks": ["Each value is from one trajectory of a neutral atom into a slab at rest, by Born–Oppenheimer dynamics in VASP in the functional that is named. It hasn't been checked against measurements."], "members": [{"member": "25 eV", "note": "Its own record lists a doubt.", "r²SCAN": -1.12}, {"member": "50 eV", "note": "Its own record lists a doubt.", "r²SCAN": -0.92}]}, {"quantity": "the greatest kinetic energy of any of the slab's atoms, in eV", "methods_and_checks": ["Each value is from one trajectory of a neutral atom into a slab at rest, by Born–Oppenheimer dynamics in VASP in the functional that is named. It hasn't been checked against measurements."], "members": [{"member": "25 eV", "note": "Its own record lists a doubt.", "r²SCAN": 11.71}, {"member": "50 eV", "note": "Its own record lists a doubt.", "r²SCAN": 25.55}]}, {"quantity": "the potential energy at the step with the greatest force on the projectile, in eV", "methods_and_checks": ["Single points in VASP on structures from one r²SCAN trajectory for each member, counted from the slab at rest and the projectile far away. All the methods share those structures, and what an impact leaves is partly chance, so their agreement doesn't make a jump between members a trend. No such energy has been checked against a measurement."], "members": [{"member": "25 eV", "note": "Its own record lists a doubt.", "r²SCAN": 20.72, "r²SCAN+rVV10": 20.53, "PBEsol": 20.0, "RPBE": 21.61, "HSE06": 20.69}, {"member": "50 eV", "note": "Its own record lists a doubt.", "r²SCAN": 41.54, "r²SCAN+rVV10": 41.35, "PBEsol": 40.45, "RPBE": 42.43}], "agreement": {"margin": 0.2, "all methods": {"on_each_member's_sign": {"agree": 2, "disagree": 0}, "on_each_pair's_order": {"agree": 1, "disagree": 0}}, "r²SCAN+rVV10 against r²SCAN": {"on_each_member's_sign": {"agree": 2, "disagree": 0}, "on_each_pair's_order": {"agree": 1, "disagree": 0}, "mean_difference": -0.19, "mean_absolute_difference_as_percent_of_the_mean_size": 0.6, "mean_absolute_difference_in_changes_between_members_as_percent_of_their_mean_size": 0.0}, "PBEsol against r²SCAN": {"on_each_member's_sign": {"agree": 2, "disagree": 0}, "on_each_pair's_order": {"agree": 1, "disagree": 0}, "mean_difference": -0.905, "mean_absolute_difference_as_percent_of_the_mean_size": 2.9, "mean_absolute_difference_in_changes_between_members_as_percent_of_their_mean_size": 1.8}, "RPBE against r²SCAN": {"on_each_member's_sign": {"agree": 2, "disagree": 0}, "on_each_pair's_order": {"agree": 1, "disagree": 0}, "mean_difference": 0.89, "mean_absolute_difference_as_percent_of_the_mean_size": 2.9, "mean_absolute_difference_in_changes_between_members_as_percent_of_their_mean_size": 0.0}}}, {"quantity": "the lasting energy of the relaxed slab and of all that left it, in eV", "methods_and_checks": ["Single points in VASP on structures from one r²SCAN trajectory for each member, counted from the slab at rest and the projectile far away. All the methods share those structures, and what an impact leaves is partly chance, so their agreement doesn't make a jump between members a trend. No such energy has been checked against a measurement. The periodic cells are small, which can change what leaves and the damage. Such cells were tested against much larger ones with Ar, on a learned potential. Where either cell lost an atom off its top, both lost as many in about 70%. The counts of broken bonds differed by 28% of their mean. Bonds are judged by distance."], "members": [{"member": "25 eV", "note": "Its own record lists a doubt.", "r²SCAN": 0.01, "r²SCAN+rVV10": 0.03, "PBEsol": 0.01, "RPBE": -0.02}, {"member": "50 eV", "note": "Its own record lists a doubt.", "r²SCAN": 0.01, "r²SCAN+rVV10": 0.05, "PBEsol": 0.0, "RPBE": -0.07}], "agreement": {"margin": 0.3, "all methods": {"on_each_member's_sign": {"agree": 0, "disagree": 0, "too_close_to_tell": 2}, "on_each_pair's_order": {"agree": 0, "disagree": 0, "too_close_to_tell": 1}}, "r²SCAN+rVV10 against r²SCAN": {"on_each_member's_sign": {"agree": 0, "disagree": 0, "too_close_to_tell": 2}, "on_each_pair's_order": {"agree": 0, "disagree": 0, "too_close_to_tell": 1}, "mean_difference": 0.03, "mean_absolute_difference_as_percent_of_the_mean_size": null, "mean_absolute_difference_in_changes_between_members_as_percent_of_their_mean_size": null}, "PBEsol against r²SCAN": {"on_each_member's_sign": {"agree": 0, "disagree": 0, "too_close_to_tell": 2}, "on_each_pair's_order": {"agree": 0, "disagree": 0, "too_close_to_tell": 1}, "mean_difference": -0.005, "mean_absolute_difference_as_percent_of_the_mean_size": null, "mean_absolute_difference_in_changes_between_members_as_percent_of_their_mean_size": null}, "RPBE against r²SCAN": {"on_each_member's_sign": {"agree": 0, "disagree": 0, "too_close_to_tell": 2}, "on_each_pair's_order": {"agree": 0, "disagree": 0, "too_close_to_tell": 1}, "mean_difference": -0.055, "mean_absolute_difference_as_percent_of_the_mean_size": null, "mean_absolute_difference_in_changes_between_members_as_percent_of_their_mean_size": null}}}]}